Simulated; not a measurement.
{"formula": "GdSc(BO3)2", "space_group": "R-3", "property": "orbital make-up of the electronic states", "method": {"name": "r²SCAN, with Löwdin's projections of the states", "program": "our DFT code", "known_error": "In our tests on 61 crystals, our DFT code and VASP agreed within 0.05 eV on a centre and 1 point on a share nine times in ten, but another choice of orbitals often changes a share by 10 to 60% of itself, and typically moves a centre by 0.1 eV, or by 0.3 for an early metal's d and 0.7 for a metal's p."}, "notes": ["Our DFT code projects the states on free atoms' orbitals, made orthogonal by Löwdin's method, and our own script averages over energy, so counts and shares are approximate.", "A shell's centre is the mean energy of the middle 80% of its filled states, over all its element's atoms, and its marks are the means around their 10% and 90% points. Its count includes its share of the bonds, so a formally empty shell has one too.", "What a shell has below the lowest energy that is counted, as in the 2s bands of N, O and F, is left out, so its count can be short.", "r²SCAN puts Gd's filled 4f states about 3 eV too high, and its empty ones too low.", "Energies are from the valence-band top, and states are counted down to −12 eV. A shell may have gaps between its marks, so its centre is a mean and needn't be a level. Weight in a distant band can pull a mark far out, and the centre too.", "The shares of the highest filled and the lowest empty state are means over any states that are degenerate with them. Those within 0.3 eV can differ, since a flatter band nearby can outweigh that state.", "The rest of the states lies in shells that aren't named, such as most elements' outer s, or in no orbital, as between the atoms. Most metals' empty p shells aren't projected on, so their neighbours' counts and shares take in part of that weight.", "The d shells of Gd and Sc are wide enough to take in part of the neighbours' states, so their weight in the filled states can be too high.", "These states are calculated without spin–orbit coupling, which would split Gd 4f.", "The remaining notes are on the crystal's structure and ground state.", "The gap in r²SCAN is typically 20 to 30% too narrow, by our tests.", "r²SCAN can choose the wrong magnetic order, or give one to a crystal that really has none."], "caution": "The crystal's structure or ground state is in some doubt; see the notes after the results.", "values": {"filled_shells": {"Gd 5d": {"electrons_per_atom": 1.0, "centre_eV": -3.15, "lower_mark_eV": -5.5, "upper_mark_eV": -1.1}, "Gd 4f": {"electrons_per_atom": 7.1, "centre_eV": -2.5, "lower_mark_eV": -2.8, "upper_mark_eV": -1.9}, "Sc 3d": {"electrons_per_atom": 1.1, "centre_eV": -3.08, "lower_mark_eV": -5.5, "upper_mark_eV": -1.0}, "B 2p": {"electrons_per_atom": 1.0, "centre_eV": -4.38, "lower_mark_eV": -5.1, "upper_mark_eV": -3.0}, "O 2p": {"electrons_per_atom": 4.9, "centre_eV": -2.65, "lower_mark_eV": -5.4, "upper_mark_eV": -0.6}}, "shares_within_0.3_eV_of_the_valence_band_top_percent": {"O 2p": 93, "Gd 4f": 3, "Sc 3d": 1, "Gd 5d": 1, "the rest": 2}, "shares_within_0.3_eV_of_the_conduction_band_bottom_percent": {"Gd 4f": 96, "Sc 3d": 2, "O 2p": 1, "the rest": 1}, "shares_of_the_highest_filled_state_percent": {"O 2p": 94, "Gd 4f": 5, "the rest": 2}, "shares_of_the_lowest_empty_state_percent": {"Gd 4f": 94, "B 2p": 4, "O 2p": 1, "the rest": 1}, "other_spins_edge_below_the_valence_band_top_eV": 0.18, "other_spins_edge_above_the_conduction_band_bottom_eV": 0.42, "top_and_bottom_have_opposite_spins": true}, "structure": {"cell": {"a": 4.898, "c": 16.097}, "sites": [["Gd", "3a", 0, 0, 0], ["Sc", "3b", 0, 0, 0.5], ["B", "6c", 0, 0, 0.2439], ["O", "18f", 0.0252, 0.2929, 0.2454]], "relaxed_in": "r²SCAN", "starting_structure": "a guess, made by putting other elements into another crystal's structure, and relaxing or resizing it with learned potentials"}, "ground_state": {"method": "r²SCAN", "program": "our DFT code", "energy_above_hull_meV_per_atom": 14, "magnetic_order": "ferromagnetic", "kind_of_order_is_decided_in_this_method": false}, "notes_on_the_results": {"notes": ["The remaining notes are on the crystal's structure and ground state.", "The magnetic order is undecided, since the lowest states are too close to rank with confidence.", "The gap depends on the order: in r²SCAN and on the same k-points, another state, with opposed spins and no net moment, has a gap that is 0.08 eV wider."]}, "run_times": {"this_property": ["Our DFT code, r²SCAN single point with density of states (10 atoms, 6×6×6 k-mesh, 14×14×14 k-mesh for the density of states, spin-polarised): 42 s on 16 vCPUs (Intel Xeon)."]}}